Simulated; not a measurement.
{"material": "amorphous Ge₃₀As₁₂Te₃₃.₆Se₂₄.₄", "family": "chalcogenide glasses", "design": {"Ge": 30, "As": 12, "Sb": 0, "Si": 0, "Ga": 0, "chalcogens": {"Te": 58, "Se": 42}}, "nominal_atomic_percent": {"Ge": 30, "As": 12, "Te": 33.64, "Se": 24.36}, "method": "One small cell of this glass, which a learned potential quenched from the melt. r²SCAN-D3 in the DFT code relaxed the atoms without spin, in a cell whose volume the potential had set, and HSE06 was run on the result. A gap lies between a cell's highest filled and lowest empty levels at Γ. The gap without tail states leaves about four orbitals per hundred atoms out of each band. The formation energy is from the elements' crystals, with no correction. The quench is many orders of magnitude faster than any real melt's, and the glass has no hydrogen or pores, so a deposited film may be denser or lighter. This composition may crystallise or unmix when it is really melted. In tests r²SCAN-D3 lowered the potential's resting cells by 20 to 75 meV/atom, so the potential's structures are approximate.", "check_against_measurements": "None of these values has been checked against measurements.", "atoms_in_the_cell": {"As": 10, "Ge": 24, "Se": 20, "Te": 27}, "shows_crystalline_order": false, "formation_energy_ev_per_atom": -0.029, "r2scan_gap_ev": 0.679, "r2scan_gap_without_tail_states_ev": 1.222, "hse06_gap_ev": 1.009, "hse06_gap_without_tail_states_ev": 1.597, "relaxation": {"converged": true, "steps": 32, "energy_change_ev": -3.425, "largest_force_left_ev_per_angstrom": 0.059}, "structure_from_the_learned_potential": {"cubic_cell_side_angstrom": 13.732, "positions_angstrom": {"As": [[3.551, 12.244, 8.121], [11.292, 3.594, 0.297], [4.0, 0.943, 1.14], [1.888, 5.287, 11.039], [5.596, 5.372, 10.224], [7.031, 6.757, 8.744], [9.503, 9.902, 5.355], [6.09, 5.21, 5.73], [9.161, 6.405, 10.018], [11.662, 0.259, 8.691]], "Ge": [[1.446, 13.415, 7.483], [10.158, 4.276, 9.079], [3.841, 13.019, 3.012], [11.608, 4.546, 5.998], [6.931, 10.715, 8.061], [4.68, 9.474, 1.694], [10.762, 11.04, 10.83], [13.251, 2.203, 8.831], [7.875, 3.023, 11.122], [11.206, 9.004, 0.091], [7.671, 10.403, 0.035], [4.334, 2.817, 4.11], [13.665, 8.596, 10.966], [2.335, 1.494, 11.328], [3.717, 8.384, 10.217], [5.797, 7.558, 4.884], [9.026, 12.354, 1.245], [7.723, 13.232, 11.756], [12.654, 5.926, 2.514], [11.114, 13.1, 6.373], [13.228, 7.396, 5.188], [11.187, 0.324, 2.591], [0.422, 12.875, 5.231], [3.042, 9.76, 5.096]], "Se": [[12.51, 11.24, 5.825], [12.532, 4.552, 8.504], [3.773, 4.476, 5.741], [13.604, 12.656, 9.183], [10.156, 2.525, 10.727], [1.493, 2.076, 7.526], [8.842, 9.204, 7.536], [6.765, 1.543, 12.574], [0.038, 2.284, 11.154], [9.86, 13.169, 12.796], [9.297, 9.398, 12.176], [4.992, 9.015, 6.574], [12.741, 8.285, 3.002], [6.114, 11.634, 12.417], [11.132, 11.689, 2.258], [6.44, 8.38, 0.546], [5.591, 11.373, 2.845], [11.138, 6.978, 6.228], [2.748, 2.64, 2.337], [8.894, 0.836, 2.341]], "Te": [[11.904, 6.806, 12.229], [1.171, 8.615, 6.707], [8.316, 12.905, 9.254], [1.463, 11.888, 2.981], [2.181, 13.54, 13.361], [10.4, 4.616, 2.567], [8.674, 12.427, 5.57], [12.343, 1.211, 4.792], [12.954, 10.717, 12.552], [6.338, 8.893, 10.189], [0.475, 5.031, 4.456], [2.368, 10.584, 9.845], [6.396, 3.218, 8.961], [4.301, 0.391, 9.771], [7.916, 8.517, 3.696], [7.978, 5.431, 12.168], [3.62, 7.624, 3.292], [13.581, 5.167, 0.165], [2.852, 7.443, 12.542], [4.408, 0.478, 5.273], [2.705, 10.056, 0.13], [9.225, 3.43, 6.834], [3.231, 6.103, 8.837], [3.537, 3.673, 12.238], [6.585, 3.946, 3.48], [12.686, 1.454, 0.817], [11.756, 9.107, 9.181]]}}, "structure_relaxed_by_dft": {"cubic_cell_side_angstrom": 13.732, "positions_angstrom": {"As": [[3.733, 12.119, 8.049], [10.01, 3.077, 1.289], [3.615, 0.892, 1.162], [1.847, 5.291, 11.529], [5.422, 5.36, 10.41], [6.846, 6.517, 8.764], [9.525, 10.082, 5.507], [6.463, 5.146, 5.254], [9.076, 6.285, 9.877], [11.738, 0.181, 8.844]], "Ge": [[1.517, 13.271, 7.636], [10.003, 4.126, 8.83], [3.725, 12.891, 2.97], [11.477, 4.391, 5.412], [6.519, 10.345, 7.63], [4.712, 9.708, 1.64], [10.707, 11.026, 10.884], [13.221, 2.212, 8.837], [7.827, 3.086, 11.204], [11.248, 8.689, 13.517], [7.933, 10.4, 0.089], [4.356, 2.827, 3.991], [0.205, 9.095, 11.056], [2.135, 1.334, 11.273], [3.769, 8.293, 10.288], [6.035, 7.556, 4.582], [8.8, 12.46, 1.467], [7.663, 13.364, 11.921], [12.794, 5.933, 2.225], [11.295, 13.073, 6.491], [13.395, 7.333, 4.942], [11.483, 0.317, 2.656], [0.588, 12.405, 5.435], [3.26, 9.734, 5.116]], "Se": [[12.462, 11.027, 6.175], [12.381, 4.404, 8.284], [4.128, 4.56, 5.639], [13.705, 12.677, 9.414], [10.017, 2.465, 10.567], [1.542, 1.951, 7.62], [8.699, 9.206, 7.557], [6.764, 1.694, 12.785], [13.662, 2.422, 11.144], [9.78, 13.127, 12.92], [9.261, 9.252, 12.042], [5.063, 8.452, 6.581], [12.996, 8.253, 2.735], [6.212, 11.676, 12.666], [11.053, 11.757, 2.331], [6.432, 8.499, 0.528], [5.614, 11.397, 3.089], [11.279, 6.873, 5.925], [2.522, 2.584, 2.501], [9.41, 1.479, 3.011]], "Te": [[12.153, 7.019, 11.46], [1.208, 8.602, 6.548], [7.505, 13.324, 9.305], [1.51, 11.451, 2.987], [1.413, 0.224, 13.698], [10.266, 5.221, 2.826], [8.814, 12.669, 5.741], [12.788, 0.899, 4.915], [12.749, 10.865, 12.748], [6.35, 8.896, 10.046], [0.699, 5.072, 4.077], [2.352, 10.369, 9.621], [6.358, 3.329, 9.05], [4.728, 0.071, 9.721], [8.056, 8.943, 3.595], [8.241, 5.448, 12.191], [3.74, 7.766, 3.181], [13.243, 5.087, 13.571], [3.156, 7.326, 12.64], [4.527, 0.495, 5.147], [2.865, 10.886, 0.324], [9.167, 3.299, 6.535], [3.277, 6.049, 8.964], [3.468, 3.498, 12.358], [6.472, 3.954, 2.902], [12.498, 2.085, 0.997], [11.946, 8.979, 9.295]]}}, "run_times": ["a learned potential's quench at 0.5 K/ps in LAMMPS, 4 melts to a run, 4 runs (399 to 401 atoms): 5,335 to 5,434 s each on 4 vCPUs (AMD EPYC).", "a learned potential's quench of 6 small cells in LAMMPS (81 atoms): 188 s on 4 vCPUs (AMD EPYC).", "r²SCAN-D3 relaxation, 6 runs (80 to 83 atoms): 173 to 700 s each on 16 vCPUs (Intel Xeon).", "r²SCAN-D3 single point, 6 runs (80 to 83 atoms): 11 to 54 s each on 16 vCPUs (AMD EPYC, Intel Xeon).", "HSE06 single point, 6 runs (80 to 83 atoms): 45 to 98 s each on 16 vCPUs (Intel Xeon)."]}